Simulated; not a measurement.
{"formula": "Ba3Pd7Ga2", "space_group": "R-3m", "property": "Bader charges", "method": {"name": "r²SCAN, with Bader's analysis of the density", "program": "our DFT code", "known_error": "In our tests on over 100 crystals, our DFT code's and VASP's mean charges of an element differed by 0.01 e in the median, and by about 0.3 e at most, in perchlorates, where our DFT code's match a calculation with all the electrons."}, "notes": ["Sites are numbered by element in the order of the structure's list, and are given only where an element's atoms differ by 0.05 e or more.", "A Bader charge is not an oxidation state: in a salt it's usually smaller, and in an alloy it also counts how the atoms share the space.", "Our own script averages the atoms' charges, and gives any maximum of the density on a bond between two like atoms of a non-metal or metalloid to those atoms.", "Electrons between the atoms, as in an electride, count as an atom's unless the density has a maximum there."], "structure": {"cell": {"a": 5.773, "c": 25.763}, "sites": [["Ba", "3a", 0, 0, 0], ["Ba", "6c", 0, 0, 0.1408], ["Pd", "3b", 0, 0, 0.5], ["Pd", "18h", 0.1638, 0.8362, 0.4079], ["Ga", "6c", 0, 0, 0.3312]], "relaxed_in": "r²SCAN", "starting_structure": "a guess, made by putting other elements into a structure that a learned potential had relaxed, and scaling its cell"}, "values": {"mean_charges_e": {"Ba": 1.2, "Pd": -0.63, "Ga": 0.41}, "charges_of_unlike_sites_e": {"Ba1": 1.24, "Ba2": 1.17}, "mean_basin_volumes_Å3": {"Ba": 24.2, "Pd": 21.1, "Ga": 13.7}}, "ground_state": {"method": "r²SCAN", "program": "our DFT code", "energy_above_hull_meV_per_atom": 16, "magnetic_order": "none"}, "run_times": {"this_property": ["Our DFT code, r²SCAN single point with Bader charges (12 atoms, 392 k-points): 42 s on 4 vCPUs (Intel Xeon)."]}}